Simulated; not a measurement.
{"property": "migration barrier, by several methods", "host": "AlAs", "host_structure": "zinc-blende", "defect": "interstitial Ti", "charge": 1, "unpaired_electrons": 3, "definition": "The highest point of the lowest path that was found on which the guest can travel without end in at least one direction, counted from the defect's lowest form (a form is a relaxed local minimum), at a fixed charge and spin. As for diffusion in equilibrium, the path needn't pass through that form, though a guest that starts there has to get out of it first. The guest may take a host atom's site while that atom stays beside it (within 3.3 Å for the lowest form, unless the path has a lower one, and about 4.7 Å on the way, or 0.3 Å more in the larger cell). It leaves out the energy to form the defect, and any trapping at others. That path is r²SCAN's, for travel in all three dimensions. A rough first look in r²SCAN tried the charges +4, +3, +2, +1 and 0, and set aside 0, for which it had no lowest form that held its carriers. This one was taken as the lowest of the rest over part of the gap. It needn't be the stable one at a given Fermi level.", "in_every_method": "The structures are r²SCAN's, in fixed supercells on the host's r²SCAN lattice, and the other methods' values are at those. A method shares the doubts of those that it builds on. There is no zero-point, thermal or spin–orbit term, and the two functionals have no added dispersion term. The number of unpaired electrons is held. A charged cell has a uniform background, and no correction, which would nearly cancel in a barrier.", "check_against_measurements": "The measured barriers were of guests and vacancies, mostly in silicon, all under 2.1 eV, and none of a halogen. RPA+ and CCSD(T) came no nearer than r²SCAN. The search can miss a lower form or path, which no later method would mend, and a measured barrier can include trapping or be along a harder direction.", "methods": [{"method": "r²SCAN", "program": "dft", "how": "Plane-wave PAW DFT, on the host's r²SCAN lattice, with the supercell fixed and all atoms free. Forms were relaxed from many starts and joined by climbing-image elastic bands, in r²SCAN at 420 eV, in 64 sites with 2×2×2 k-points. The search then went on from its low forms and hops in 216 sites with one mean-value k-point. In all it took 103 relaxations and 54 bands in r²SCAN. r²SCAN's barrier is from single points on the deciding structures, at 520 eV with 2×2×2 k-points. Those runs were made earlier, and aren't among the times below.", "known_error": "It missed 20 measured barriers in covalent semiconductors by 0.11 eV on average (at worst 0.75 too low).", "barrier_eV": 1.96}, {"method": "HSE06", "program": "dft", "how": "r²SCAN's value, plus the change from r²SCAN to HSE06 in self-consistent single points, in 64 sites at 520 eV with 2×2×2 k-points.", "known_error": "It missed 20 measured barriers in covalent semiconductors by 0.14 eV on average (at worst 0.76 too low).", "barrier_eV": 1.98}, {"method": "RPA+ on r²SCAN's orbitals", "program": "dft", "how": "r²SCAN's value, plus the change from r²SCAN to exact exchange with random-phase correlation and a local short-range correction, evaluated once on r²SCAN's orbitals. That is for the whole cell of 64 sites at 500 eV, without the cores' correlation, at the one k-point (½, ½, 0).", "known_error": "It missed 19 measured barriers in covalent semiconductors by 0.11 eV on average (at worst 0.78 too low). Another k-point moved its change by up to 0.24 eV in a test with a small gap, and by 0.03 or less in four others.", "barrier_eV": 1.93, "each_run_with_its_scf": ["22.6 minutes on 32 vCPUs, with 23 GiB", "25.5 minutes on 32 vCPUs, with 23 GiB"]}, {"method": "RPA+ on HSE06's orbitals", "program": "dft", "how": "HSE06's value, plus the change from HSE06 to exact exchange with random-phase correlation and a local short-range correction, evaluated once on HSE06's orbitals. That is for the whole cell of 64 sites at 500 eV, without the cores' correlation, at the one k-point (½, ½, 0).", "known_error": "It missed 20 measured barriers in covalent semiconductors by 0.11 eV on average (at worst 0.77 too low). Other k-points moved its change by up to 0.05 eV in five hops in Si and Ge.", "barrier_eV": 1.96, "each_run_with_its_scf": ["31.1 minutes on 32 vCPUs, with 36 GiB", "33.2 minutes on 32 vCPUs, with 35 GiB"]}, {"method": "CCSD(T) embedded in RPA+", "program": "dft", "how": "The value in RPA+ on HSE06's orbitals, plus the change when coupled cluster with singles, doubles and perturbative triples replaces it for a region around the defect, in the same cell and at the same k-point. It keeps about 8 to 11 virtual natural orbitals for each occupied one, with an MP2 correction for more. The rest of the crystal stays in RPA+.", "known_error": "It missed 20 measured barriers in covalent semiconductors by 0.11 eV on average (at worst 0.73 too low). A larger region or more virtual orbitals moved it by up to 0.03 eV in five simple closed-shell hops.", "why_null": "It wasn't run, since a region of whole shells, with all the nearest neighbours of the atoms that change, would have over about 33 occupied orbitals, the limit that was set for these machines' memory.", "barrier_eV": null}], "structures": {"about": "r²SCAN's places in the smaller cell, in Å, of the atoms near the change, at the minimum and then at the saddle, where like atoms are paired by nearness. The saddle needn't lie beside the minimum, so the arrows needn't show a single hop, and an atom's periodic image may be nearer to the guest than the place that is shown.", "unit_cell_ang": [[5.678, 0.0, 0.0], [0.0, 5.678, 0.0], [0.0, 0.0, 5.678]], "supercell_ang": [[0.0, -11.356, 0.0], [-11.356, 0.0, 0.0], [0.0, 0.0, -11.356]], "atoms": ["Ti 0.00 0.00 0.00 → 0.63 -0.62 -0.63", "As 0.00 0.00 -2.83 → -0.06 0.05 -2.96", "As 2.83 0.00 0.00 → 2.96 0.05 0.06", "As 0.00 -2.83 0.00 → -0.05 -2.96 0.05", "Al 1.52 1.52 -1.52 → 1.50 1.66 -1.51", "Al -1.52 -1.52 -1.52 → -1.66 -1.50 -1.50", "Al 1.52 -1.52 1.52 → 1.50 -1.50 1.66", "Al -1.52 1.52 1.52 → -1.38 1.38 1.37", "As 0.00 0.00 2.83 → 0.00 0.00 2.88", "As 0.00 2.83 0.00 → 0.00 2.88 -0.01", "As -2.84 0.00 0.00 → -2.88 0.00 0.00"]}, "run_times": ["r²SCAN single point, in the DFT code, 2 runs (65 atoms): 50 to 107 s each on 16 vCPUs (AMD EPYC).", "HSE06 single point, in the DFT code, 2 runs (65 atoms): 293 to 895 s each on 16 vCPUs (AMD EPYC).", "RPA+ single point on r²SCAN's orbitals, in the DFT code, 2 runs (65 atoms): 1,361 to 1,532 s each on 32 vCPUs (AMD EPYC).", "RPA+ single point on HSE06's orbitals, in the DFT code, 2 runs (65 atoms): 1,868 to 1,995 s each on 32 vCPUs (AMD EPYC)."]}